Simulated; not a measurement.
{"formula": "La4Ni2GaGe4", "space_group": "C2/m", "property": "orbital make-up of the electronic states", "method": {"name": "r²SCAN, with Löwdin's projections of the states", "program": "our DFT code", "known_error": "In our tests on 61 crystals, our DFT code and VASP agreed within 0.05 eV on a centre and 1 point on a share nine times in ten, but another choice of orbitals often changes a share by 10 to 60% of itself, and typically moves a centre by 0.1 eV, or by 0.3 for an early metal's d and 0.7 for a metal's p."}, "notes": ["Our DFT code projects the states on free atoms' orbitals, made orthogonal by Löwdin's method, and our own script averages over energy, so counts and shares are approximate.", "A shell's centre is the mean energy of the middle 80% of its filled states, over all its element's atoms, and its marks are the means around their 10% and 90% points. Its count includes its share of the bonds, so a formally empty shell has one too.", "Energies are from the Fermi level, and states are counted down to −12 eV, or −17 for La 5d, Ga 4s, Ga 4p, Ge 4s and Ge 4p. A shell may have gaps between its marks, so its centre is a mean and needn't be a level. Weight in a distant band can pull a mark far out, and the centre too.", "Densities of states are of both spins, and are converged to about 5%, except beside narrow peaks and in dips. Those at the Fermi level are averaged over about 0.1 eV, so beside a steep edge they take in its tail.", "The rest of the states lies in shells that aren't named, such as most elements' outer s, or in no orbital, as between the atoms. Most metals' empty p shells aren't projected on, so their neighbours' counts and shares take in part of that weight.", "The d shell of La is wide enough to take in part of the neighbours' states, so its weight in the filled states and at the Fermi level can be too high.", "The f shell of La is empty in the free atom, so its count is mixed in from other states, and its weight in the filled states and at the Fermi level depends much on the projection."], "structure": {"cell": {"a": 16.245, "b": 4.347, "c": 7.207, "beta": 106.1}, "sites": [["La", "4i", 0.3501, 0, 0.0546], ["La", "4i", 0.4086, 0, 0.6292], ["Ni", "4i", 0.2088, 0, 0.6529], ["Ga", "2a", 0, 0, 0], ["Ge", "4i", 0.0616, 0, 0.6565], ["Ge", "4i", 0.2227, 0, 0.3106]], "relaxed_in": "r²SCAN", "starting_structure": "a guess, made by putting other elements into a structure that a learned potential had relaxed, and scaling its cell"}, "values": {"filled_shells": {"La 5d": {"electrons_per_atom": 2.2, "centre_eV": -2.25, "lower_mark_eV": -7.4, "upper_mark_eV": -0.3}, "La 4f": {"electrons_per_atom": 0.2, "centre_eV": -1.5, "lower_mark_eV": -4.6, "upper_mark_eV": -0.2}, "Ni 3d": {"electrons_per_atom": 8.8, "centre_eV": -1.85, "lower_mark_eV": -2.9, "upper_mark_eV": -0.8}, "Ga 4s": {"electrons_per_atom": 1.2, "centre_eV": -5.85, "lower_mark_eV": -7.5, "upper_mark_eV": -3.0}, "Ga 4p": {"electrons_per_atom": 1.9, "centre_eV": -1.76, "lower_mark_eV": -5.7, "upper_mark_eV": -0.4}, "Ge 4s": {"electrons_per_atom": 1.4, "centre_eV": -8.44, "lower_mark_eV": -9.7, "upper_mark_eV": -5.2}, "Ge 4p": {"electrons_per_atom": 2.9, "centre_eV": -2.42, "lower_mark_eV": -5.2, "upper_mark_eV": -0.6}}, "states_at_the_fermi_level_per_eV_per_atom": 0.5, "mean_states_per_eV_per_atom_in_ranges_from_the_fermi_level": {"−1.5 to 0 eV": 0.88, "−0.3 to 0 eV": 0.67, "0 to 0.3 eV": 0.39, "0 to 1.5 eV": 0.54}, "shares_at_the_fermi_level_percent": {"La 5d": 41, "Ge 4p": 20, "Ni 3d": 19, "Ga 4p": 7, "La 4f": 6, "Ge 4s": 1, "Ga 4s": 1, "the rest": 4}, "states_at_the_fermi_level_per_eV_per_atom_of_its_element": {"La 5d": 0.56, "La 4f": 0.078, "Ni 3d": 0.52, "Ga 4s": 0.041, "Ga 4p": 0.38, "Ge 4s": 0.019, "Ge 4p": 0.28}}, "ground_state": {"method": "r²SCAN", "program": "our DFT code", "energy_above_hull_meV_per_atom": 64, "magnetic_order": "none"}, "notes_on_the_results": {"notes": ["Within 1.5 eV of the Fermi level the density of states, per eV and atom and averaged over about 0.1 eV, is highest (1.42) at the lower end of that range. Within 1.5 eV of the Fermi level it is lowest (0.37) at +0.20 eV."]}, "run_times": {"this_property": ["Our DFT code, r²SCAN single point with density of states (11 atoms, 405 k-points, 2,560-point k-mesh for the density of states): 98 s on 16 vCPUs (AMD EPYC)."]}}